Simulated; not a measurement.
{"property": "segregation of a dopant, solute or vacancy to a planar fault", "host": "C", "host_structure": "diamond-cubic", "fault": "coherent twin boundary on (1 1 1)", "guest": "N on a site of C, neutral, with its carrier, as in a heavily doped crystal", "series": ["Guests on sites of C at the coherent twin boundary on (1 1 1) in diamond-cubic C"], "definition": "A segregation energy is that of the cell with the guest at a site, less that with it at the reference, 9.0 Å from the fault's middle. A negative one means that the fault binds the guest. The record is for this charge alone, which needn't be the stable one. The dopant's carrier stays in the cell, at 4.1×10²⁰ per cm³, so a shallow one stands for a heavily doped crystal, and not for a lone neutral dopant.", "method": "r²SCAN, with plane waves and PAW, in a fixed periodic cell of 432 sites, in which the faults lie 19 Å apart and the guest 8.7 Å from its images. The learned potential PET-MAD, which knows no charge, relaxed 24 starts, with the guest or its neighbours pushed off each site. r²SCAN relaxed every atom, from each ideal site, shaken and without symmetry. The plane waves faded out smoothly about a cutoff of 510 eV, with Gaussian smearing of 0.05 eV, and energies are taken to zero width. It was relaxed on 4×4×1 k-points, and its energy is on 8×8×1. The DFT code's search for lower electronic states ran on each final structure, and included magnetic ones. HSE06 and PBEsol repeated the main sites as single points on r²SCAN's structures, at 480 and 480 eV. The structures were scaled by 0.998 for PBEsol, which brings the pure host to that functional's own volume. HSE06 took the coarser mesh, and its energies add r²SCAN's change from that to the finer one. There is no spin–orbit coupling, and no vibration or temperature. Neighbours are listed out to 1.88 Å, or to 1.22 times the nearest one's distance if that is more.", "known_errors": "No segregation energy has been checked against a measurement. Wider or longer cells moved ten guests' energies by 0.003 eV (3%) on average, and at most by 0.019. A search with about three times the starts, and harder shakes, changed one of 32 cases drawn at random by over 0.01 eV: an interstitial H, by 0.08. None of those guests had a lone pair.", "segregation_energy_on_the_site_nearest_the_fault's_middle_eV": {"r2SCAN": -0.051, "HSE06": -0.059, "PBEsol": -0.021}, "agreement": "The methods agree on the sign. They span 0.038, or 87% of their mean size.", "lowest_site_near_the_fault": {"height_ang": -1.3, "segregation_energy_eV": {"r2SCAN": -0.116, "HSE06": -0.119, "PBEsol": -0.11}}, "sites": [{"height_ang": -0.78, "segregation_energy_eV": {"r2SCAN": -0.051, "HSE06": -0.059, "PBEsol": -0.021}, "r2SCAN": {"without_the_guest": {"stacking": "hexagonal", "neighbours_ang": "3 C at 1.543, 1 C at 1.565", "bader_charge_e": -0.01}, "neighbours_ang": "3 C at 1.473", "move_off_the_site_ang": 0.24, "bader_charge_e": -1.01, "moment_muB": 0.19, "segregation_on_the_coarser_mesh_eV": -0.051}}, {"height_ang": -1.3, "segregation_energy_eV": {"r2SCAN": -0.116, "HSE06": -0.119, "PBEsol": -0.11}, "r2SCAN": {"without_the_guest": {"stacking": "cubic", "neighbours_ang": "4 C at 1.542", "bader_charge_e": 0.01}, "neighbours_ang": "3 C at 1.474", "move_off_the_site_ang": 0.22, "bader_charge_e": -1.0, "moment_muB": 0.17, "segregation_on_the_coarser_mesh_eV": -0.116}}, {"height_ang": -2.84, "segregation_energy_eV": {"r2SCAN": 0.017}, "r2SCAN": {"without_the_guest": {"stacking": "cubic", "neighbours_ang": "4 C at 1.541", "bader_charge_e": 0.0}, "neighbours_ang": "3 C at 1.471", "move_off_the_site_ang": 0.23, "bader_charge_e": -1.01, "moment_muB": 0.18, "segregation_on_the_coarser_mesh_eV": 0.017}}, {"height_ang": -3.35, "segregation_energy_eV": {"r2SCAN": 0.01}, "r2SCAN": {"without_the_guest": {"stacking": "cubic", "neighbours_ang": "4 C at 1.542", "bader_charge_e": 0.0}, "neighbours_ang": "3 C at 1.471", "move_off_the_site_ang": 0.23, "bader_charge_e": -1.01, "moment_muB": 0.18, "segregation_on_the_coarser_mesh_eV": 0.01}}, {"height_ang": -7.46, "segregation_energy_eV": {"r2SCAN": 0.001}, "r2SCAN": {"without_the_guest": {"stacking": "cubic", "neighbours_ang": "4 C at 1.541", "bader_charge_e": 0.0}, "neighbours_ang": "3 C at 1.471", "move_off_the_site_ang": 0.23, "bader_charge_e": -1.01, "moment_muB": 0.18, "segregation_on_the_coarser_mesh_eV": 0.001}}, {"height_ang": -9.01, "role": "the reference", "stands_at_eV": 0.0, "r2SCAN": {"without_the_guest": {"stacking": "cubic", "neighbours_ang": "4 C at 1.541", "bader_charge_e": 0.0}, "neighbours_ang": "3 C at 1.472", "move_off_the_site_ang": 0.23, "bader_charge_e": -1.01, "moment_muB": 0.18}}], "relaxation_volume_at_the_reference_from_the_cell's_pressure_r2SCAN_ang3": 1.6, "clean_fault_r2SCAN": {"energy_mJ_per_m2": 122, "expansion_along_the_normal_ang": 0.028, "volume_for_each_site_ang3": 5.65}, "perfect_crystal_r2SCAN": {"space_group": "Fd-3m (227)", "unstrained_cell_to_which_the_indices_refer": {"a_ang": 3.56, "b_ang": 3.56, "c_ang": 3.56, "alpha": 90.0, "beta": 90.0, "gamma": 90.0}, "bulk_modulus_at_fixed_shape_and_sites_GPa": 452, "unstrained_gap_eV": 4.36}, "structures_r2SCAN": {"about": "The atoms are those nearest the guest, in Å from it, with z along the fault's normal.", "cell_ang": [[7.551, -4.36, 0.0], [0.0, 8.72, 0.0], [0.0, 0.0, 37.051]], "at_a_height_of_-0.78_ang": ["N 0.000 0.000 0.000", "C -1.243 0.718 -0.331", "C 0.000 -1.435 -0.331", "C 1.243 0.718 -0.331", "C 0.000 0.000 2.067", "C -1.271 0.734 -1.857", "C 0.000 -1.467 -1.857", "C 1.271 0.734 -1.857", "C 1.244 2.166 0.236", "C 2.498 -0.005 0.236", "C -1.253 -2.161 0.236", "C 1.253 -2.161 0.236", "C -2.498 -0.005 0.236", "C -1.244 2.166 0.236", "C -1.263 -0.729 -2.357", "C 0.000 1.458 -2.357", "C -1.256 0.725 2.361", "C 1.263 -0.729 -2.357", "C 0.000 -1.450 2.361", "C 1.256 0.725 2.361"], "at_the_reference": ["N 0.000 0.000 0.000", "C 1.242 0.717 -0.334", "C 0.000 -1.434 -0.334", "C -1.242 0.717 -0.334", "C 0.000 0.000 2.038", "C 1.270 0.733 -1.860", "C 0.000 -1.467 -1.860", "C -1.270 0.733 -1.860", "C 1.243 2.166 0.231", "C 2.497 -0.007 0.231", "C -1.254 -2.159 0.231", "C 1.254 -2.159 0.231", "C -2.497 -0.007 0.231", "C -1.243 2.166 0.231", "C -1.255 -0.725 2.332", "C 1.255 -0.725 2.332", "C 0.000 1.449 2.332", "C -1.263 -0.729 -2.360", "C 1.263 -0.729 -2.360", "C 0.000 1.458 -2.360"]}, "run_times": ["r²SCAN relaxation of the perfect crystal, in the DFT code (2 atoms): 6 s on 8 vCPUs (AMD EPYC).", "r²SCAN relaxation of a fault, with single points of it and of the perfect crystal, in the DFT code (36 atoms): 49 s on 16 vCPUs (AMD EPYC).", "a search of a guest's sites and forms on the learned potential PET-MAD (432 atoms): 567 s on 16 vCPUs (AMD EPYC).", "r²SCAN runs of the wide cell without a guest, in the DFT code, 2 runs (432 atoms): 80 to 683 s each on 16 vCPUs (AMD EPYC, Intel Xeon).", "r²SCAN relaxation and single point of a guest at one site, in the DFT code, 6 runs (432 atoms): 111 to 175 s each on one H100.", "HSE06 single points on r²SCAN's structures, in the DFT code (432 atoms): 185 s on one H100.", "PBEsol search for the perfect crystal's volume, in the DFT code (2 atoms): 3 s on 8 vCPUs (AMD EPYC).", "PBEsol single points on r²SCAN's structures, in the DFT code, in which at least one calculation stopped for want of memory, 2 runs (432 atoms): 1,279 to 1,743 s each on 16 vCPUs (AMD EPYC 9755, Intel Xeon 6975P-C).", "PBEsol single points on r²SCAN's structures, in the DFT code (432 atoms): 36 s on one H100."]}